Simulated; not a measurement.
{"formula": "AlCm3TiS7", "space_group": "P6_3", "property": "Bader charges", "method": {"name": "r²SCAN, with Bader's analysis of the density", "program": "our DFT code", "known_error": "In our tests on over 100 crystals, our DFT code's and VASP's mean charges of an element differed by 0.01 e in the median, and by about 0.3 e at most, in perchlorates, where our DFT code's match a calculation with all the electrons."}, "notes": ["Sites are numbered by element in the order of the structure's list, and are given only where an element's atoms differ by 0.05 e or more.", "A Bader charge is not an oxidation state: in a salt it's usually smaller, and in an alloy it also counts how the atoms share the space.", "Our own script averages the atoms' charges, and gives any maximum of the density on a bond between two like atoms of a non-metal or metalloid to those atoms.", "The values leave out spin–orbit coupling.", "The remaining notes are on the crystal's structure and ground state.", "Nearly all the compounds of Cm from which the hull is built are copies of like elements' compounds, so a missing competing phase is likelier than usual.", "r²SCAN can choose the wrong magnetic order, or give one to a crystal that really has none."], "caution": "The crystal's structure or ground state is in some doubt; see the notes after the results.", "values": {"mean_charges_e": {"Al": 2.35, "Cm": 1.86, "Ti": 1.46, "S": -1.34}, "charges_of_unlike_sites_e": {"S1": -1.38, "S2": -1.3, "S3": -1.37}, "mean_basin_volumes_Å3": {"Al": 5.0, "Cm": 19.4, "Ti": 10.3, "S": 26.5}}, "structure": {"cell": {"a": 9.768, "c": 6.263}, "sites": [["Al", "2b", "1/3", "2/3", 0], ["Cm", "6c", 0.1547, 0.3791, 0.5758], ["Ti", "2a", 0, 0, 0.4094], ["S", "2b", "1/3", "2/3", 0.3571], ["S", "6c", 0.0999, 0.2347, 0.1626], ["S", "6c", 0.0929, 0.5698, 0.8516]], "relaxed_in": "r²SCAN", "starting_structure": "a guess, made by putting other elements into another crystal's structure, with its cell estimated from like compounds, by learned potentials and a fit to DFT's volumes"}, "ground_state": {"method": "r²SCAN", "program": "our DFT code", "energy_above_hull_meV_per_atom": 11, "magnetic_order": "ferrimagnetic", "kind_of_order_is_decided_in_this_method": false}, "notes_on_the_results": {"notes": ["The remaining notes are on the crystal's structure and ground state.", "The magnetic order is undecided, since the lowest states are too close to rank with confidence.", "The magnetic order is in doubt, since the runs that ranked the orders may have filled the orbitals differently.", "In its magnetic order, a distortion strains the crystal by up to 0.5% and shifts atoms by up to 0.05 Å, which is averaged out in the structure that is given.", "Calculated moments can open a gap as narrow as this crystal's in one that is really a metal, as r²SCAN's do in TaSe₂, though a real gap may also be wider."]}, "run_times": {"this_property": ["Our DFT code, r²SCAN single point with Bader charges (24 atoms, 288 k-points, spin-polarised): 4.9 min on 16 vCPUs (Intel Xeon)."]}}